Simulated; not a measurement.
{"series": "Single impacts of an atom at 25 eV on bare MgO(100), along the normal, aimed at point 1 of an evenly scattered sequence", "what_changes": "the projectile", "about": "These values are gathered from the members' own records, and the series may have further members that aren't given here. A pair of members is compared in the methods that have both. The methods disagree on it if two put it in opposite orders, each by more than any stated margin, and it's otherwise too close to tell if one is within that margin. Signs are counted likewise. A percentage is null where the mean size is within the margin. Agreement between methods doesn't show that they're right.", "quantities": [{"quantity": "the greatest kinetic energy of any of the slab's atoms, in eV", "methods_and_checks": ["Each value is from one trajectory of a neutral atom into a slab at rest, by Born–Oppenheimer dynamics in VASP in the functional that is named. It hasn't been checked against measurements."], "members": [{"member": "H", "note": "Its own record lists a doubt.", "r²SCAN": 1.8}, {"member": "Ar", "note": "Its own record lists a doubt.", "r²SCAN": 6.32}]}, {"quantity": "the potential energy at the step with the greatest force on the projectile, in eV", "methods_and_checks": ["Single points in VASP on structures from one r²SCAN trajectory for each member, counted from the slab at rest and the projectile far away. All the methods share those structures, and what an impact leaves is partly chance, so their agreement doesn't make a jump between members a trend. No such energy has been checked against a measurement."], "members": [{"member": "H", "note": "Its own record lists a doubt.", "r²SCAN": 16.9, "r²SCAN+rVV10": 16.82, "PBEsol": 16.17, "RPBE": 16.83, "HSE06": 16.99}, {"member": "Ar", "note": "Its own record lists a doubt.", "r²SCAN": 11.45, "r²SCAN+rVV10": 11.28, "PBEsol": 10.84, "RPBE": 12.13}], "agreement": {"margin": 0.2, "all methods": {"on_each_member's_sign": {"agree": 2, "disagree": 0}, "on_each_pair's_order": {"agree": 1, "disagree": 0}}, "r²SCAN+rVV10 against r²SCAN": {"on_each_member's_sign": {"agree": 2, "disagree": 0}, "on_each_pair's_order": {"agree": 1, "disagree": 0}, "mean_difference": -0.125, "mean_absolute_difference_as_percent_of_the_mean_size": 0.9, "mean_absolute_difference_in_changes_between_members_as_percent_of_their_mean_size": 1.7}, "PBEsol against r²SCAN": {"on_each_member's_sign": {"agree": 2, "disagree": 0}, "on_each_pair's_order": {"agree": 1, "disagree": 0}, "mean_difference": -0.67, "mean_absolute_difference_as_percent_of_the_mean_size": 4.7, "mean_absolute_difference_in_changes_between_members_as_percent_of_their_mean_size": 2.2}, "RPBE against r²SCAN": {"on_each_member's_sign": {"agree": 2, "disagree": 0}, "on_each_pair's_order": {"agree": 1, "disagree": 0}, "mean_difference": 0.305, "mean_absolute_difference_as_percent_of_the_mean_size": 2.6, "mean_absolute_difference_in_changes_between_members_as_percent_of_their_mean_size": 13.8}}}]}